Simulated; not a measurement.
{"series": "Guests on sites of Rh at the top of the slip by 1/6[1 1 -2] on (1 1 1) in fcc Rh", "what_changes": "the guest", "about": "These values are gathered from the members' own records, and the series may have further members that aren't given here. A pair of members is compared in the methods that have both. The methods disagree on it if two put it in opposite orders, each by more than any stated margin, and it's otherwise too close to tell if one is within that margin. Signs are counted likewise. A percentage is null where the mean size is within the margin. Agreement between methods doesn't show that they're right.", "quantities": [{"quantity": "the segregation energy on the site nearest the fault's middle, in eV", "methods_and_checks": ["Each energy is against a site far from the fault, and is negative where the fault binds the guest. r²SCAN relaxed a member in the DFT code, with plane waves and PAW, and any other functional is a single point on that structure, scaled to its own volume but for HSE06 and TASK. These segregation energies haven't been checked against measurements."], "members": [{"member": "a vacancy of Rh", "r2SCAN": -0.133, "PBEsol": -0.162, "RPBE": -0.139}, {"member": "Li on a site of Rh", "r2SCAN": -0.104, "PBEsol": -0.129, "RPBE": -0.11}, {"member": "Be on a site of Rh", "r2SCAN": -0.075, "PBEsol": -0.103, "RPBE": -0.081}, {"member": "Mg on a site of Rh", "r2SCAN": -0.116, "PBEsol": -0.14, "RPBE": -0.118}, {"member": "Al on a site of Rh", "r2SCAN": -0.056, "PBEsol": -0.083, "RPBE": -0.061}, {"member": "Si on a site of Rh", "r2SCAN": -0.126, "PBEsol": -0.146, "RPBE": -0.135}, {"member": "P on a site of Rh", "r2SCAN": -0.29, "PBEsol": -0.314, "RPBE": -0.282}, {"member": "S on a site of Rh", "note": "The guest lies 0.54 Å off its site at the reference, and not every direction was tried at each site. ", "r2SCAN": -0.358, "PBEsol": -0.357, "RPBE": -0.328}, {"member": "Ca on a site of Rh", "r2SCAN": -0.292, "PBEsol": -0.295, "RPBE": -0.276}, {"member": "Sc on a site of Rh", "r2SCAN": -0.12, "PBEsol": -0.136, "RPBE": -0.117}, {"member": "Ti on a site of Rh", "r2SCAN": 0.019, "PBEsol": 0.0, "RPBE": 0.012}, {"member": "V on a site of Rh", "r2SCAN": 0.075, "PBEsol": 0.065, "RPBE": 0.066}, {"member": "Cr on a site of Rh", "note": "In PBEsol the largest moments at the main sites are 1.13, 1.42 and 1.02 μB, unlike r²SCAN's, so its energies are of another magnetic state.", "r2SCAN": 0.032, "PBEsol": 0.077, "RPBE": 0.05}, {"member": "Mn on a site of Rh", "note": "In PBEsol the largest moments at the main sites are 2.81, 2.97 and 2.78 μB, unlike r²SCAN's, so its energies are of another magnetic state.", "r2SCAN": -0.064, "PBEsol": -0.021, "RPBE": -0.04}, {"member": "Co on a site of Rh", "r2SCAN": -0.06, "PBEsol": -0.025, "RPBE": -0.019}, {"member": "Ni on a site of Rh", "note": "In PBEsol the largest moments at the main sites are 0, 0 and 0 μB, unlike r²SCAN's, so its energies are of another magnetic state. In RPBE the largest moments at the main sites are 0, 0 and 0 μB, unlike r²SCAN's, so its energies are of another magnetic state.", "r2SCAN": -0.058, "PBEsol": -0.093, "RPBE": -0.079}, {"member": "Cu on a site of Rh", "r2SCAN": -0.115, "PBEsol": -0.131, "RPBE": -0.113}, {"member": "Zn on a site of Rh", "r2SCAN": -0.104, "PBEsol": -0.127, "RPBE": -0.107}, {"member": "Ga on a site of Rh", "r2SCAN": -0.102, "PBEsol": -0.128, "RPBE": -0.106}, {"member": "Ge on a site of Rh", "r2SCAN": -0.146, "PBEsol": -0.169, "RPBE": -0.146}, {"member": "As on a site of Rh", "r2SCAN": -0.234, "PBEsol": -0.25, "RPBE": -0.225}, {"member": "Se on a site of Rh", "r2SCAN": -0.323, "PBEsol": -0.325, "RPBE": -0.293}, {"member": "Y on a site of Rh", "r2SCAN": -0.305, "PBEsol": -0.311, "RPBE": -0.278}, {"member": "Zr on a site of Rh", "r2SCAN": -0.142, "PBEsol": -0.159, "RPBE": -0.126}, {"member": "Nb on a site of Rh", "r2SCAN": -0.009, "PBEsol": -0.023, "RPBE": -0.001}, {"member": "Mo on a site of Rh", "r2SCAN": 0.062, "PBEsol": 0.058, "RPBE": 0.066}, {"member": "Ru on a site of Rh", "r2SCAN": 0.067, "PBEsol": 0.067, "RPBE": 0.063}, {"member": "Pd on a site of Rh", "r2SCAN": -0.113, "PBEsol": -0.109, "RPBE": -0.102}, {"member": "Ag on a site of Rh", "r2SCAN": -0.197, "PBEsol": -0.195, "RPBE": -0.181}, {"member": "Cd on a site of Rh", "r2SCAN": -0.203, "PBEsol": -0.212, "RPBE": -0.192}, {"member": "In on a site of Rh", "r2SCAN": -0.181, "PBEsol": -0.2, "RPBE": -0.173}, {"member": "Sn on a site of Rh", "r2SCAN": -0.17, "PBEsol": -0.194, "RPBE": -0.164}, {"member": "Sb on a site of Rh", "r2SCAN": -0.195, "PBEsol": -0.218, "RPBE": -0.188}, {"member": "Te on a site of Rh", "r2SCAN": -0.263, "PBEsol": -0.28, "RPBE": -0.25}, {"member": "La on a site of Rh", "r2SCAN": -0.476, "PBEsol": -0.466, "RPBE": -0.422}, {"member": "Hf on a site of Rh", "r2SCAN": -0.105, "PBEsol": -0.128, "RPBE": -0.102}, {"member": "Ta on a site of Rh", "r2SCAN": 0.008, "PBEsol": -0.013, "RPBE": 0.01}, {"member": "W on a site of Rh", "r2SCAN": 0.077, "PBEsol": 0.066, "RPBE": 0.077}, {"member": "Re on a site of Rh", "r2SCAN": 0.102, "PBEsol": 0.1, "RPBE": 0.1}, {"member": "Os on a site of Rh", "r2SCAN": 0.097, "PBEsol": 0.098, "RPBE": 0.094}, {"member": "Ir on a site of Rh", "r2SCAN": 0.052, "PBEsol": 0.051, "RPBE": 0.049}, {"member": "Pt on a site of Rh", "r2SCAN": -0.058, "PBEsol": -0.056, "RPBE": -0.051}, {"member": "Au on a site of Rh", "r2SCAN": -0.18, "PBEsol": -0.176, "RPBE": -0.162}, {"member": "Pb on a site of Rh", "r2SCAN": -0.25, "PBEsol": -0.266, "RPBE": -0.235}, {"member": "Bi on a site of Rh", "r2SCAN": -0.278, "PBEsol": -0.296, "RPBE": -0.262}], "agreement": {"margin": 0.01, "all methods": {"on_each_member's_sign": {"agree": 42, "disagree": 0, "too_close_to_tell": 3}, "on_each_pair's_order": {"agree": 912, "disagree": 5, "too_close_to_tell": 73}}, "PBEsol against r2SCAN": {"on_each_member's_sign": {"agree": 42, "disagree": 0, "too_close_to_tell": 3}, "on_each_pair's_order": {"agree": 919, "disagree": 5, "too_close_to_tell": 66}, "mean_difference": -0.00987, "mean_absolute_difference_as_percent_of_the_mean_size": 11.2, "mean_absolute_difference_in_changes_between_members_as_percent_of_their_mean_size": 12.0}, "RPBE against r2SCAN": {"on_each_member's_sign": {"agree": 43, "disagree": 0, "too_close_to_tell": 2}, "on_each_pair's_order": {"agree": 927, "disagree": 0, "too_close_to_tell": 63}, "mean_difference": 0.0074, "mean_absolute_difference_as_percent_of_the_mean_size": 7.8, "mean_absolute_difference_in_changes_between_members_as_percent_of_their_mean_size": 10.1}}}, {"quantity": "the segregation energy on the next site, 3.3 Å from the fault's middle, in eV", "methods_and_checks": ["Each energy is against a site far from the fault, and is negative where the fault binds the guest. r²SCAN relaxed a member in the DFT code, with plane waves and PAW, and any other functional is a single point on that structure, scaled to its own volume but for HSE06 and TASK. These segregation energies haven't been checked against measurements."], "members": [{"member": "a vacancy of Rh", "r2SCAN": -0.077, "PBEsol": -0.061, "RPBE": -0.061}, {"member": "Li on a site of Rh", "r2SCAN": -0.06, "PBEsol": -0.043, "RPBE": -0.044}, {"member": "Be on a site of Rh", "r2SCAN": -0.074, "PBEsol": -0.062, "RPBE": -0.063}, {"member": "Mg on a site of Rh", "r2SCAN": -0.061, "PBEsol": -0.043, "RPBE": -0.044}, {"member": "Al on a site of Rh", "r2SCAN": -0.074, "PBEsol": -0.062, "RPBE": -0.06}, {"member": "Si on a site of Rh", "r2SCAN": -0.086, "PBEsol": -0.078, "RPBE": -0.074}, {"member": "P on a site of Rh", "r2SCAN": -0.142, "PBEsol": -0.111, "RPBE": -0.138}, {"member": "S on a site of Rh", "note": "The guest lies 0.54 Å off its site at the reference, and not every direction was tried at each site. ", "r2SCAN": -0.167, "PBEsol": -0.171, "RPBE": -0.15}, {"member": "Ca on a site of Rh", "r2SCAN": -0.102, "PBEsol": -0.083, "RPBE": -0.081}, {"member": "Sc on a site of Rh", "r2SCAN": -0.125, "PBEsol": -0.111, "RPBE": -0.104}, {"member": "Ti on a site of Rh", "r2SCAN": -0.137, "PBEsol": -0.128, "RPBE": -0.119}, {"member": "V on a site of Rh", "r2SCAN": -0.13, "PBEsol": -0.124, "RPBE": -0.115}, {"member": "Cr on a site of Rh", "note": "In PBEsol the largest moments at the main sites are 1.13, 1.42 and 1.02 μB, unlike r²SCAN's, so its energies are of another magnetic state.", "r2SCAN": -0.077, "PBEsol": -0.095, "RPBE": -0.077}, {"member": "Mn on a site of Rh", "note": "In PBEsol the largest moments at the main sites are 2.81, 2.97 and 2.78 μB, unlike r²SCAN's, so its energies are of another magnetic state.", "r2SCAN": -0.055, "PBEsol": -0.058, "RPBE": -0.05}, {"member": "Co on a site of Rh", "r2SCAN": -0.052, "PBEsol": -0.031, "RPBE": -0.038}, {"member": "Ni on a site of Rh", "note": "In PBEsol the largest moments at the main sites are 0, 0 and 0 μB, unlike r²SCAN's, so its energies are of another magnetic state. In RPBE the largest moments at the main sites are 0, 0 and 0 μB, unlike r²SCAN's, so its energies are of another magnetic state.", "r2SCAN": -0.029, "PBEsol": -0.004, "RPBE": -0.006}, {"member": "Cu on a site of Rh", "r2SCAN": -0.018, "PBEsol": -0.004, "RPBE": -0.007}, {"member": "Zn on a site of Rh", "r2SCAN": -0.039, "PBEsol": -0.023, "RPBE": -0.026}, {"member": "Ga on a site of Rh", "r2SCAN": -0.054, "PBEsol": -0.042, "RPBE": -0.041}, {"member": "Ge on a site of Rh", "r2SCAN": -0.064, "PBEsol": -0.057, "RPBE": -0.053}, {"member": "As on a site of Rh", "r2SCAN": -0.072, "PBEsol": -0.072, "RPBE": -0.065}, {"member": "Se on a site of Rh", "r2SCAN": -0.091, "PBEsol": -0.089, "RPBE": -0.087}, {"member": "Y on a site of Rh", "r2SCAN": -0.149, "PBEsol": -0.131, "RPBE": -0.125}, {"member": "Zr on a site of Rh", "r2SCAN": -0.157, "PBEsol": -0.146, "RPBE": -0.135}, {"member": "Nb on a site of Rh", "r2SCAN": -0.153, "PBEsol": -0.146, "RPBE": -0.135}, {"member": "Mo on a site of Rh", "r2SCAN": -0.131, "PBEsol": -0.127, "RPBE": -0.117}, {"member": "Ru on a site of Rh", "r2SCAN": -0.039, "PBEsol": -0.04, "RPBE": -0.036}, {"member": "Pd on a site of Rh", "r2SCAN": 0.023, "PBEsol": 0.027, "RPBE": 0.023}, {"member": "Ag on a site of Rh", "r2SCAN": 0.017, "PBEsol": 0.03, "RPBE": 0.023}, {"member": "Cd on a site of Rh", "r2SCAN": -0.015, "PBEsol": 0.003, "RPBE": -0.004}, {"member": "In on a site of Rh", "r2SCAN": -0.041, "PBEsol": -0.026, "RPBE": -0.028}, {"member": "Sn on a site of Rh", "r2SCAN": -0.059, "PBEsol": -0.049, "RPBE": -0.046}, {"member": "Sb on a site of Rh", "r2SCAN": -0.072, "PBEsol": -0.068, "RPBE": -0.061}, {"member": "Te on a site of Rh", "r2SCAN": -0.084, "PBEsol": -0.087, "RPBE": -0.075}, {"member": "La on a site of Rh", "r2SCAN": -0.182, "PBEsol": -0.164, "RPBE": -0.157}, {"member": "Hf on a site of Rh", "r2SCAN": -0.149, "PBEsol": -0.138, "RPBE": -0.127}, {"member": "Ta on a site of Rh", "r2SCAN": -0.152, "PBEsol": -0.146, "RPBE": -0.134}, {"member": "W on a site of Rh", "r2SCAN": -0.139, "PBEsol": -0.136, "RPBE": -0.125}, {"member": "Re on a site of Rh", "r2SCAN": -0.106, "PBEsol": -0.106, "RPBE": -0.097}, {"member": "Os on a site of Rh", "r2SCAN": -0.057, "PBEsol": -0.059, "RPBE": -0.054}, {"member": "Ir on a site of Rh", "r2SCAN": -0.009, "PBEsol": -0.012, "RPBE": -0.01}, {"member": "Pt on a site of Rh", "r2SCAN": 0.026, "PBEsol": 0.025, "RPBE": 0.023}, {"member": "Au on a site of Rh", "r2SCAN": 0.036, "PBEsol": 0.042, "RPBE": 0.036}, {"member": "Pb on a site of Rh", "r2SCAN": -0.049, "PBEsol": -0.04, "RPBE": -0.039}, {"member": "Bi on a site of Rh", "r2SCAN": -0.072, "PBEsol": -0.068, "RPBE": -0.062}], "agreement": {"margin": 0.01, "all methods": {"on_each_member's_sign": {"agree": 41, "disagree": 0, "too_close_to_tell": 4}, "on_each_pair's_order": {"agree": 832, "disagree": 7, "too_close_to_tell": 151}}, "PBEsol against r2SCAN": {"on_each_member's_sign": {"agree": 41, "disagree": 0, "too_close_to_tell": 4}, "on_each_pair's_order": {"agree": 837, "disagree": 3, "too_close_to_tell": 150}, "mean_difference": 0.00856, "mean_absolute_difference_as_percent_of_the_mean_size": 12.3, "mean_absolute_difference_in_changes_between_members_as_percent_of_their_mean_size": 16.2}, "RPBE against r2SCAN": {"on_each_member's_sign": {"agree": 41, "disagree": 0, "too_close_to_tell": 4}, "on_each_pair's_order": {"agree": 843, "disagree": 0, "too_close_to_tell": 147}, "mean_difference": 0.0119, "mean_absolute_difference_as_percent_of_the_mean_size": 14.6, "mean_absolute_difference_in_changes_between_members_as_percent_of_their_mean_size": 13.1}}}]}